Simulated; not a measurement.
{"formula": "Sr3NbAs3O", "space_group": "Pnma", "property": "band gap", "method": {"name": "HSE06, without phonons or spin–orbit coupling, but for the values that name the coupling", "program": "dft", "known_error": "In our tests on 150 semiconductors to which it gave 1 to 4 eV, HSE06 missed the measured gap by 0.3 eV on average, and was up to about 1 eV too narrow in ionic ones."}, "notes": ["HSE06's band edges were sought on its k-mesh, at points where the ground state's bands lie at or near their edges, and where its own levels pointed to a narrower gap. So a place that symmetry doesn't fix is usually taken from those bands, and is only rough.", "Coordinates of k are in the reciprocal axes of the conventional cell."], "structure": {"cell": {"a": 6.394, "b": 10.693, "c": 12.931}, "sites": [["Sr", "4c", 0.2314, 0.25, 0.1282], ["Sr", "8d", 0.2472, 0.5438, 0.3718], ["Nb", "4c", 0.1572, 0.25, 0.5491], ["As", "4c", 0.2358, 0.25, 0.3642], ["As", "8d", 0.2379, 0.5477, 0.1236], ["O", "4c", 0.3631, 0.25, 0.9453]], "relaxed_in": "r²SCAN+rVV10", "starting_structure": "a guess, made by putting other elements into another crystal's structure, and relaxing or resizing it with learned potentials"}, "values": {"band_gap_eV": 1.75, "gap_type": "indirect", "valence_top_at": "near k = (0, 0.28, 0)", "conduction_bottom_at": "near k = (0, 0.33, 0.22)", "least_direct_gap_eV": 1.8, "least_direct_gap_at": "near k = (0, 0.33, 0.11)", "band_gap_with_spin_orbit_eV": 1.73}, "ground_state": {"method": "r²SCAN+rVV10", "program": "dft", "energy_above_hull_meV_per_atom": 0, "band_gap_eV": 1.45, "magnetic_order": "none"}, "notes_on_the_results": {"notes": ["At their nearest, the two edges' k-points lie 0.11 Å⁻¹ apart.", "The gap with spin–orbit coupling is HSE06's, less the 0.02 eV that the coupling takes from the gap in r²SCAN on this structure."]}, "run_times": {"this_property": ["HSE06 single point with band energies (32 atoms, 8 k-points, bands at 7 k-points): 35 s on 32 vCPUs (AMD EPYC).", "r²SCAN single point (32 atoms, 12 k-points): 28 s on 4 vCPUs (AMD EPYC).", "r²SCAN single point (32 atoms, 54 k-points): 20 s on 16 vCPUs (AMD EPYC).", "r²SCAN single point with band energies, 5 runs (32 atoms, 12 k-points): from 16 s (bands at 10 k-points) to 43 s (bands at 41 k-points) on 16 vCPUs (AMD EPYC), summing to 2.0 min.", "r²SCAN+SOC single point with band energies (32 atoms, 12 k-points, with a search for the band edges over many further k-points): 46 s on 16 vCPUs (AMD EPYC).", "Together these used 71 vCPU-minutes.", "Of these, the runs added for a study of the band edges with spin–orbit coupling (methods run: r²SCAN, r²SCAN+SOC) used 52 vCPU-minutes.", "A calculation may also rest on runs that weren't added for it."]}}